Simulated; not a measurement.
{"material": "amorphous Ge₃₃Sb₅Te₆₂", "family": "chalcogenide glasses", "design": {"Ge": 33, "As": 0, "Sb": 5, "Si": 0, "Ga": 0, "chalcogens": {"Te": 100}}, "nominal_atomic_percent": {"Ge": 33, "Sb": 5, "Te": 62.0}, "method": "One small cell of this glass, which a learned potential quenched from the melt. r²SCAN-D3 in the DFT code relaxed the atoms without spin, in a cell whose volume the potential had set, and HSE06 was run on the result. A gap lies between a cell's highest filled and lowest empty levels at Γ. The gap without tail states leaves about four orbitals per hundred atoms out of each band. The formation energy is from the elements' crystals, with no correction. The quench is many orders of magnitude faster than any real melt's, and the glass has no hydrogen or pores, so a deposited film may be denser or lighter. This composition may crystallise or unmix when it is really melted. In tests r²SCAN-D3 lowered the potential's resting cells by 20 to 75 meV/atom, so the potential's structures are approximate.", "check_against_measurements": "None of these values has been checked against measurements.", "atoms_in_the_cell": {"Ge": 26, "Sb": 4, "Te": 49}, "shows_crystalline_order": false, "formation_energy_ev_per_atom": 0.041, "r2scan_gap_ev": 0.268, "r2scan_gap_without_tail_states_ev": 0.826, "hse06_gap_ev": 0.367, "hse06_gap_without_tail_states_ev": 1.088, "relaxation": {"converged": true, "steps": 12, "energy_change_ev": -2.21, "largest_force_left_ev_per_angstrom": 0.047}, "structure_from_the_learned_potential": {"cubic_cell_side_angstrom": 13.754, "positions_angstrom": {"Ge": [[4.984, 4.414, 5.233], [10.457, 0.643, 2.06], [12.664, 2.691, 9.52], [2.103, 3.949, 0.383], [0.554, 7.593, 6.483], [4.953, 1.098, 1.045], [6.736, 10.325, 10.813], [7.435, 12.892, 7.113], [10.928, 8.764, 12.715], [3.429, 5.09, 7.132], [7.462, 8.1, 13.577], [1.754, 11.316, 9.029], [9.049, 11.355, 11.206], [10.705, 6.339, 13.273], [10.179, 7.546, 5.293], [0.287, 9.279, 4.642], [3.729, 2.689, 11.185], [7.345, 9.216, 6.715], [10.422, 1.509, 12.19], [4.151, 7.986, 4.399], [0.81, 8.684, 11.01], [3.975, 6.409, 11.085], [12.554, 4.215, 5.777], [12.618, 6.178, 2.931], [13.011, 13.332, 0.292], [1.348, 13.387, 10.578]], "Sb": [[1.766, 1.316, 6.851], [2.504, 12.409, 2.809], [11.311, 0.637, 6.11], [4.902, 10.991, 12.807]], "Te": [[13.114, 5.733, 0.445], [4.838, 1.772, 5.137], [10.548, 5.02, 11.007], [4.54, 4.649, 13.138], [12.35, 2.094, 0.898], [1.761, 12.498, 0.088], [5.036, 8.633, 0.63], [3.242, 9.772, 10.649], [0.964, 5.682, 4.446], [6.495, 1.577, 7.434], [2.628, 11.707, 6.495], [9.603, 12.753, 8.626], [13.484, 9.629, 8.784], [4.437, 5.736, 3.059], [11.734, 12.129, 2.247], [1.195, 2.478, 12.038], [5.896, 10.926, 8.257], [1.223, 6.134, 10.864], [7.114, 2.5, 1.432], [7.324, 6.74, 7.691], [9.853, 9.93, 6.646], [5.253, 12.476, 2.152], [13.456, 1.746, 4.561], [8.608, 6.092, 1.057], [5.127, 0.65, 12.215], [9.054, 10.208, 0.23], [7.037, 7.681, 10.986], [10.682, 3.011, 7.57], [3.511, 0.586, 9.218], [8.599, 1.469, 10.073], [8.542, 0.342, 0.237], [11.826, 8.681, 3.271], [7.528, 5.088, 5.501], [6.34, 9.453, 4.301], [10.333, 9.22, 10.241], [13.357, 9.623, 13.149], [9.111, 1.473, 4.248], [4.876, 4.511, 9.27], [1.012, 3.848, 7.98], [2.828, 2.091, 2.243], [10.731, 4.594, 3.718], [3.406, 7.773, 7.006], [0.009, 11.699, 5.517], [2.3, 9.339, 2.912], [13.382, 0.216, 8.505], [7.958, 4.084, 11.134], [11.785, 12.957, 11.729], [11.829, 6.617, 7.247], [8.082, 12.584, 4.566]]}}, "structure_relaxed_by_dft": {"cubic_cell_side_angstrom": 13.754, "positions_angstrom": {"Ge": [[4.922, 4.452, 5.405], [10.773, 1.167, 2.296], [12.388, 2.425, 9.568], [2.184, 3.949, 0.533], [0.569, 7.566, 6.658], [5.199, 0.968, 0.966], [6.751, 10.141, 10.704], [7.292, 12.912, 7.026], [10.765, 8.775, 12.781], [3.199, 5.042, 7.137], [7.35, 7.893, 13.537], [1.686, 11.305, 8.876], [9.032, 11.335, 11.032], [10.76, 6.379, 13.409], [10.139, 7.572, 5.144], [0.379, 9.26, 4.697], [3.627, 2.61, 11.132], [7.424, 9.1, 6.738], [10.978, 1.901, 11.949], [4.363, 7.868, 4.304], [0.605, 8.788, 11.026], [3.727, 6.451, 11.281], [12.437, 4.381, 6.119], [12.694, 6.025, 2.986], [13.088, 13.364, 0.492], [1.492, 13.178, 10.506]], "Sb": [[1.615, 1.383, 6.981], [2.764, 12.391, 2.729], [11.214, 0.708, 6.035], [4.653, 10.914, 12.521]], "Te": [[13.232, 5.805, 0.442], [4.965, 1.807, 5.235], [10.739, 5.351, 10.962], [4.555, 4.604, 13.144], [13.004, 2.206, 0.852], [1.726, 12.361, 0.067], [4.883, 8.512, 0.381], [3.14, 9.47, 10.355], [0.91, 5.563, 4.629], [6.716, 1.703, 7.444], [2.429, 11.953, 6.363], [9.516, 12.734, 8.571], [13.29, 9.799, 8.81], [4.445, 5.517, 3.008], [11.542, 12.287, 2.367], [1.164, 2.488, 12.249], [5.784, 10.611, 8.239], [0.789, 6.218, 10.896], [7.166, 2.576, 1.475], [7.628, 6.654, 7.746], [9.81, 10.085, 6.522], [5.454, 12.189, 1.683], [13.467, 1.779, 4.723], [8.64, 6.004, 1.132], [5.136, 0.624, 12.146], [8.787, 10.073, 0.205], [6.895, 7.381, 10.982], [10.532, 2.953, 7.636], [3.561, 0.538, 9.231], [8.751, 1.207, 10.411], [8.926, 0.809, 0.329], [11.954, 8.572, 3.277], [7.445, 5.139, 5.495], [6.588, 9.278, 4.262], [10.217, 9.018, 10.246], [13.119, 9.774, 13.237], [8.986, 1.631, 4.375], [4.646, 4.609, 9.412], [0.63, 3.837, 8.38], [3.172, 1.926, 2.294], [10.675, 4.65, 3.787], [3.608, 7.709, 6.831], [13.735, 11.912, 4.81], [2.467, 9.269, 2.967], [13.316, 0.08, 8.544], [8.173, 4.453, 10.679], [11.722, 13.031, 12.038], [11.661, 6.796, 7.216], [8.053, 12.81, 4.444]]}}, "run_times": ["a learned potential's quench at 0.5 K/ps in LAMMPS, 4 melts to a run, 4 runs (400 atoms): 5,746 to 6,613 s each on 4 vCPUs (AMD EPYC).", "a learned potential's quench of 6 small cells in LAMMPS (79 atoms): 251 s on 4 vCPUs (AMD EPYC).", "r²SCAN-D3 relaxation, 6 runs (79 to 81 atoms): 171 to 996 s each on 16 vCPUs (AMD EPYC, Intel Xeon).", "r²SCAN-D3 single point, 6 runs (79 to 81 atoms): 9 to 22 s each on 16 vCPUs (AMD EPYC, Intel Xeon).", "HSE06 single point, 6 runs (79 to 81 atoms): 26 to 74 s each on 16 vCPUs (AMD EPYC, Intel Xeon)."]}